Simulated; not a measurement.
{"material": "C2/c Nb₂O₅(001) on Pmn2₁ Cu₂MgSiS₄(010)", "family": "junctions of semiconductors and insulators", "design": {"substrate": "Cu2MgSiS4", "film": "Nb2O5", "fit": 1}, "method": "One abrupt interface between two stoichiometric slabs in vacuum, at 0 K, with the film strained to the substrate. Indices are on the axes of each space group's standard setting. Each crystal was relaxed beforehand in r²SCAN+rVV10 in VASP. The learned potential PET-MAD ranked its faces and endings, and with D3 chose the arrangement, and but for magnetic metals and some other magnets set the film's thinning and inner displacements and each slab's far face, which DFT holds as they are. r²SCAN+rVV10 in our DFT code (PAW, 480 eV, dipole correction) relaxed up to 6 Å on each side of the interface, and the same atoms of each slab alone, for up to three pairs of endings. The values are those of the pair with the highest work of separation less the cost of its two cuts, which is the potential's less what the bare slabs gain in DFT. Band edges are those of the unstrained bulk crystals in HSE06, plus any spin–orbit shift from r²SCAN in VASP, lined up by the atoms' potentials in each slab's middle, and followed to the interface along any field there.", "check_against_measurements": {"summary": "The valence offsets were compared with published measurements on 103 pairs, whatever face was measured, and the conduction offsets on 40, many of them derived from measured gaps. They were 0.91 and 0.93 eV off (root mean square). Half of the valence offsets were within 0.38 eV, but 19 missed by over 1 eV, and the worst by 3.9 eV. Sorted afterwards, those with a face that is said to be made neutral by a partly filled plane, or with a warning of a field, did no better than predicting no change, and those with a gap of over 6 eV were about 1.2 eV off. The work and the dipole are unchecked. About a fifth of the library was added after this comparison: most of its magnets, ordered alloys and semimetals, every crystal of over 24 atoms, and those with Pr, Nd or a noble gas.", "properties": {"valence offset": {"bar": "missed, with a mean error in a change of 0.92 eV, against a bar of 0.35 and 1.76 for predicting no change", "least_change_taken_as_resolved": "0.95 eV"}, "conduction offset": {"bar": "missed, with a mean error in a change of 0.70 eV, against a bar of 0.35 and 1.42 for predicting no change", "least_change_taken_as_resolved": "0.95 eV"}}}, "known_limit": "Our DFT code often warns that a k-mesh, which is shifted off Γ, lacks the crystal's symmetry. For 107 bulk crystals with that warning, the HSE06 gaps were within 0.1 eV of VASP's. Its effect on the slabs is untested.", "warnings": ["Nothing tests how far the two crystals would react in time, or whether this interface could be grown. Other faces, endings or oxygen contents can give very different values."], "substrate": {"formula": "Cu2MgSiS4", "space_group": "Pmn2_1", "lattice_lengths_A": [7.507, 6.385, 6.154], "face": "(010)", "cells_in_the_ending": 1, "outer_planes_before_relaxing": "Cu₂S₂, MgSiS at 1.0 Å, S at 1.3 Å", "on_the_relaxed_bare_face": "each element's outermost atom lies at a depth of 0.0 Å for S, 0.7 Å for Cu, 1.0 Å for Si and 1.2 Å for Mg", "hse06_gap_eV": 3.11, "r2scan_rvv10_gap_without_spin_orbit_coupling_eV": 2.24, "spin_orbit_coupling_included": true, "bare_ionisation_energy_eV": 6.01, "bare_electron_affinity_eV": 2.91}, "film": {"formula": "Nb2O5", "space_group": "C2/c", "lattice_lengths_A": [12.77, 4.868, 5.545], "face": "(001)", "cells_in_the_ending": 1, "outer_planes_before_relaxing": "O, O at 0.9 Å, Nb₂O at 1.5 Å, O at 2.2 Å", "on_the_relaxed_bare_face": "each element's outermost atom lies at a depth of 0.0 Å for O and 1.4 Å for Nb", "note": "The lattice lengths are the unstrained crystal's, and the bare levels the strained film's.", "hse06_gap_eV": 4.11, "r2scan_rvv10_gap_without_spin_orbit_coupling_eV": 3.09, "spin_orbit_coupling_included": true, "bare_ionisation_energy_eV": 9.06, "bare_electron_affinity_eV": 4.96}, "fit": "3 cells of Nb₂O₅(001) on 2 of Cu₂MgSiS₄(010), with [1-30] along [101], in 92.4 Å² and 243 atoms; the film is strained by +2.8% and −3.6% in the plane and +0.7% along its normal", "values": {"valence_offset_eV": -2.72, "conduction_offset_eV": -1.72, "work_of_separation_J_per_m2": 0.48, "shortest_distance_across_A": 2.0, "interface_dipole_eV": 0.33, "alignment": "staggered (type II), with the lower conduction edge in Nb₂O₅ and the higher valence edge in Cu₂MgSiS₄"}, "standard_errors": {}, "definitions": {"valence_offset_eV": "The film's valence edge less the substrate's.", "conduction_offset_eV": "The film's conduction edge less the substrate's.", "work_of_separation_J_per_m2": "The energy to part the interface into two relaxed slabs, with the film still strained.", "shortest_distance_across_A": "The shortest distance between an atom of the substrate and one of the film.", "interface_dipole_eV": "How far joining raises the film's levels against the substrate's, from where a common vacuum level puts them."}, "search": ["the learned potential PET-MAD, with D3's dispersion, relaxed 32 placings, and has a work of separation of 0.55 J/m² for this one", "Cu₂MgSiS₄ ends, before relaxing and in one cell of its face, in Cu₂S₂, MgSiS at 1.0 Å, S at 1.3 Å", "Nb₂O₅ ends, before relaxing and in one cell of its face, in O, O at 0.9 Å, Nb₂O at 1.5 Å, O at 2.2 Å"], "other_endings": [], "bonding": "shortest distance across 2.00 Å (O–Cu, the film's atom first); contacts within 1.17 times their covalent radii and 0.7 Å of both atoms' shortest: O–Cu 2.2 per nm² at 2.00–2.03 Å, Nb–S 2.2 per nm² at 2.94–3.06 Å", "structure": {"cell_A": [[6.154, 7.507, 0.0], [-6.154, 7.507, 0.0], [0.0, 0.0, 51.2]], "symbols": "S S Cu Cu S Si Mg S S Mg Si S Cu Cu S S S S Cu Cu S Si Mg S S Mg Si S Cu Cu S S S S Cu Cu S Si Mg S S Mg Si S Cu Cu S S S S Cu Cu S Si Mg S S Mg Si S Cu Cu S S S S Cu Cu S Si Mg S S Mg Si S Cu Cu S S S S Cu Cu S Si Mg S S Mg Si S Cu Cu S S O O Nb O Nb O O O O Nb O Nb O O O O Nb O Nb O O O O Nb O Nb O O O O Nb O Nb O O O O Nb O Nb O O O O Nb O Nb O O O O Nb O Nb O O O O Nb O Nb O O O O Nb O Nb O O O O Nb O Nb O O O O Nb O Nb O O O O Nb O Nb O O O O Nb O Nb O O O O Nb O Nb O O O O Nb O Nb O O O O Nb O Nb O O O O Nb O Nb O O O O Nb O Nb O O O O Nb O Nb O O O O Nb O Nb O O", "substrate_atoms": 96, "positions_from_the_learned_potential_A": [[0.74, 1.72, 6.56], [0.74, 5.78, 6.56], [-3.33, 9.37, 7.28], [2.82, 5.64, 7.28], [-2.11, 7.5, 7.47], [-6.1, 7.51, 7.6], [0.13, 3.75, 7.79], [-2.36, 11.26, 7.94], [-5.48, 7.51, 9.67], [-3.01, 7.51, 9.77], [-3.03, 11.26, 9.98], [0.99, 3.75, 10.09], [0.01, 9.34, 10.85], [0.01, 13.19, 10.85], [-2.26, 9.53, 10.98], [3.89, 5.49, 10.98], [0.8, 1.72, 13.02], [0.8, 5.79, 13.02], [-3.08, 9.4, 13.12], [3.07, 5.61, 13.12], [-2.09, 7.51, 13.94], [-6.11, 7.51, 14.05], [0.06, 3.75, 14.19], [-2.39, 11.26, 14.28], [-5.47, 7.51, 16.09], [-3.02, 7.51, 16.18], [-3.03, 11.26, 16.32], [0.99, 3.75, 16.43], [-0.01, 9.37, 17.25], [-0.01, 13.16, 17.25], [-2.28, 9.54, 17.35], [3.88, 5.47, 17.35], [0.82, 1.72, 19.38], [0.82, 5.78, 19.37], [-3.05, 9.41, 19.53], [3.1, 5.59, 19.53], [-2.08, 7.5, 20.33], [-6.09, 7.5, 20.4], [0.09, 3.75, 20.56], [-2.37, 11.25, 20.67], [-5.42, 7.52, 22.43], [-2.95, 7.51, 22.64], [-2.97, 11.27, 22.74], [1.03, 3.72, 22.8], [0.01, 9.4, 23.4], [-0.12, 13.2, 23.45], [-2.2, 9.55, 23.76], [3.83, 5.46, 23.79], [0.74, 9.23, 6.56], [0.74, 13.29, 6.56], [2.82, 9.37, 7.28], [-3.33, 5.64, 7.28], [4.04, 7.5, 7.47], [0.05, 7.51, 7.6], [0.13, 11.26, 7.79], [-2.36, 3.75, 7.94], [0.68, 7.51, 9.67], [3.14, 7.51, 9.77], [-3.03, 3.75, 9.98], [0.99, 11.26, 10.09], [0.01, 1.83, 10.85], [0.01, 5.68, 10.85], [3.89, 9.53, 10.98], [-2.26, 5.49, 10.98], [0.8, 9.23, 13.02], [0.8, 13.29, 13.02], [3.07, 9.4, 13.12], [-3.08, 5.61, 13.12], [4.06, 7.51, 13.94], [0.05, 7.51, 14.05], [0.06, 11.26, 14.19], [-2.39, 3.75, 14.28], [0.69, 7.51, 16.09], [3.14, 7.51, 16.18], [-3.03, 3.75, 16.32], [0.99, 11.26, 16.43], [-0.01, 1.86, 17.25], [-0.01, 5.65, 17.25], [3.88, 9.54, 17.35], [-2.28, 5.47, 17.35], [0.82, 9.23, 19.39], [0.82, 13.28, 19.39], [3.1, 9.43, 19.54], [-3.06, 5.59, 19.53], [4.08, 7.51, 20.31], [0.06, 7.5, 20.4], [0.08, 11.25, 20.6], [-2.37, 3.76, 20.7], [0.74, 7.48, 22.41], [3.19, 7.49, 22.6], [-3.02, 3.74, 22.76], [1.0, 11.31, 22.83], [-0.23, 1.89, 23.16], [-0.11, 5.59, 23.25], [3.82, 9.53, 23.79], [-2.25, 5.46, 23.8], [2.48, 11.12, 44.64], [3.42, 8.66, 43.66], [2.19, 10.19, 43.25], [-5.86, 7.21, 43.5], [4.7, 7.56, 42.83], [3.94, 5.92, 42.29], [1.5, 11.65, 41.95], [4.96, 8.48, 41.34], [2.41, 9.13, 40.97], [1.45, 12.56, 40.38], [-0.29, 13.28, 40.36], [-2.07, 2.55, 40.24], [3.19, 6.66, 39.64], [0.75, 1.0, 39.17], [4.13, 9.09, 38.74], [-4.48, 5.93, 38.27], [-5.39, 7.54, 37.65], [5.16, 6.81, 37.6], [3.42, 7.53, 37.57], [2.48, 10.93, 36.95], [0.04, 1.59, 36.46], [3.41, 8.49, 36.05], [-5.18, 6.66, 35.57], [0.04, 12.56, 34.95], [4.44, 5.77, 34.92], [2.69, 10.05, 34.87], [1.78, 11.66, 34.25], [-0.68, 0.99, 33.77], [2.74, 9.09, 33.35], [0.29, 13.44, 32.88], [5.53, 7.54, 32.26], [3.78, 6.81, 32.21], [2.03, 7.53, 32.18], [-5.06, 8.43, 31.56], [4.8, 9.1, 31.14], [2.02, 8.49, 30.65], [-0.41, 14.16, 30.17], [-1.37, 2.6, 29.66], [3.03, 10.8, 29.61], [-4.8, 7.57, 29.49], [0.38, 1.65, 28.83], [4.0, 8.46, 28.57], [-4.79, 6.61, 27.94], [-1.08, 13.42, 27.54], [4.28, 7.54, 27.09], [2.57, 7.17, 26.38], [0.76, 12.61, 26.71], [-0.55, 1.08, 26.23], [0.6, 13.59, 25.27], [-3.67, 8.62, 44.64], [-2.74, 6.15, 43.66], [-3.96, 7.69, 43.25], [0.29, 4.71, 43.5], [-1.46, 5.06, 42.83], [-2.21, 3.42, 42.29], [-4.66, 9.15, 41.95], [-1.2, 5.98, 41.34], [-3.75, 6.63, 40.97], [1.45, 2.55, 40.38], [-0.29, 3.28, 40.36], [-2.07, 7.55, 40.24], [-2.96, 4.16, 39.64], [0.75, 6.0, 39.17], [-2.02, 6.59, 38.74], [1.68, 3.43, 38.27], [0.77, 5.04, 37.65], [-0.99, 4.31, 37.6], [-2.74, 5.03, 37.57], [-3.67, 8.43, 36.95], [0.04, 6.59, 36.46], [-2.74, 5.99, 36.05], [0.97, 4.15, 35.57], [0.04, 2.55, 34.95], [-1.71, 3.27, 34.92], [-3.46, 7.55, 34.87], [-4.38, 9.15, 34.25], [-0.68, 6.0, 33.77], [-3.41, 6.59, 33.35], [0.29, 3.43, 32.88], [-0.62, 5.04, 32.26], [-2.38, 4.31, 32.21], [2.03, 12.54, 32.18], [1.09, 5.93, 31.56], [-1.36, 6.57, 30.99], [-4.11, 6.01, 30.66], [-0.4, 4.17, 30.21], [-1.28, 7.5, 29.48], [-3.06, 8.25, 29.39], [1.35, 5.1, 29.51], [0.46, 6.7, 28.82], [-1.94, 5.99, 28.14], [1.25, 4.15, 27.96], [-1.25, 3.37, 27.71], [-1.7, 4.93, 26.71], [-3.57, 4.53, 26.46], [0.52, 2.64, 26.82], [-0.39, 6.28, 26.06], [-0.16, 3.78, 25.6], [2.48, 6.12, 44.64], [-2.74, 11.16, 43.66], [2.19, 5.18, 43.25], [0.29, 9.72, 43.5], [-1.46, 10.06, 42.83], [-2.21, 8.43, 42.29], [1.5, 6.64, 41.95], [-1.2, 10.98, 41.34], [2.41, 4.13, 40.97], [1.45, 7.55, 40.38], [-0.29, 8.28, 40.36], [4.08, 5.05, 40.24], [-2.96, 9.16, 39.64], [0.75, 11.01, 39.17], [-2.02, 11.6, 38.74], [1.68, 8.44, 38.27], [0.77, 10.04, 37.65], [-0.99, 9.31, 37.6], [-2.74, 10.04, 37.57], [2.48, 5.93, 36.95], [0.04, 11.6, 36.46], [-2.74, 10.99, 36.05], [0.97, 9.16, 35.57], [0.04, 7.55, 34.95], [-1.71, 8.27, 34.92], [2.69, 5.04, 34.87], [1.78, 6.65, 34.25], [-0.68, 11.0, 33.77], [2.74, 4.09, 33.35], [0.29, 8.44, 32.88], [-0.62, 10.04, 32.26], [-2.38, 9.31, 32.21], [2.03, 2.53, 32.18], [1.09, 10.93, 31.56], [-1.36, 11.58, 31.07], [2.04, 3.5, 30.66], [-0.42, 9.13, 30.13], [-1.28, 12.55, 29.58], [3.09, 5.78, 29.44], [1.31, 10.04, 29.49], [0.4, 11.65, 28.85], [-2.14, 11.01, 28.36], [1.36, 9.19, 27.89], [-1.13, 8.52, 27.39], [-1.92, 10.11, 26.85], [-3.81, 9.8, 26.37], [0.71, 7.74, 26.59], [-0.52, 11.19, 26.17], [0.62, 8.75, 25.17]], "relaxed_positions_A": [[0.74, 1.72, 6.56], [0.74, 5.78, 6.56], [-3.33, 9.37, 7.28], [2.82, 5.64, 7.28], [-2.11, 7.5, 7.47], [-6.1, 7.51, 7.6], [0.13, 3.75, 7.79], [-2.36, 11.26, 7.94], [-5.48, 7.51, 9.67], [-3.01, 7.51, 9.77], [-3.03, 11.26, 9.98], [0.99, 3.75, 10.09], [0.01, 9.34, 10.85], [0.01, 13.19, 10.85], [-2.26, 9.53, 10.98], [3.89, 5.49, 10.98], [0.8, 1.72, 13.02], [0.8, 5.79, 13.02], [-3.08, 9.4, 13.12], [3.07, 5.61, 13.12], [-2.09, 7.51, 13.94], [-6.11, 7.51, 14.05], [0.06, 3.75, 14.19], [-2.39, 11.26, 14.28], [-5.47, 7.51, 16.09], [-3.02, 7.51, 16.18], [-3.03, 11.26, 16.32], [0.99, 3.75, 16.43], [-0.01, 9.37, 17.25], [-0.01, 13.16, 17.25], [-2.28, 9.54, 17.35], [3.88, 5.47, 17.35], [0.83, 1.72, 19.38], [0.82, 5.78, 19.38], [-3.06, 9.4, 19.52], [3.1, 5.59, 19.52], [-2.08, 7.5, 20.35], [-6.08, 7.51, 20.39], [0.09, 3.75, 20.57], [-2.37, 11.25, 20.7], [-5.4, 7.52, 22.43], [-2.93, 7.53, 22.65], [-2.98, 11.28, 22.76], [1.02, 3.73, 22.84], [-0.01, 9.4, 23.38], [-0.13, 13.19, 23.43], [-2.21, 9.57, 23.82], [3.83, 5.48, 23.82], [0.74, 9.23, 6.56], [0.74, 13.29, 6.56], [2.82, 9.37, 7.28], [-3.33, 5.64, 7.28], [4.04, 7.5, 7.47], [0.05, 7.51, 7.6], [0.13, 11.26, 7.79], [-2.36, 3.75, 7.94], [0.68, 7.51, 9.67], [3.14, 7.51, 9.77], [-3.03, 3.75, 9.98], [0.99, 11.26, 10.09], [0.01, 1.83, 10.85], [0.01, 5.68, 10.85], [3.89, 9.53, 10.98], [-2.26, 5.49, 10.98], [0.8, 9.23, 13.02], [0.8, 13.29, 13.02], [3.07, 9.4, 13.12], [-3.08, 5.61, 13.12], [4.06, 7.51, 13.94], [0.05, 7.51, 14.05], [0.06, 11.26, 14.19], [-2.39, 3.75, 14.28], [0.69, 7.51, 16.09], [3.14, 7.51, 16.18], [-3.03, 3.75, 16.32], [0.99, 11.26, 16.43], [-0.01, 1.86, 17.25], [-0.01, 5.65, 17.25], [3.88, 9.54, 17.35], [-2.28, 5.47, 17.35], [0.82, 9.23, 19.39], [0.82, 13.28, 19.39], [3.1, 9.43, 19.53], [-3.06, 5.61, 19.52], [4.09, 7.51, 20.31], [0.06, 7.5, 20.38], [0.09, 11.25, 20.6], [-2.37, 3.77, 20.72], [0.74, 7.5, 22.4], [3.2, 7.49, 22.57], [-3.01, 3.73, 22.78], [1.0, 11.31, 22.85], [-0.21, 1.89, 23.17], [-0.11, 5.6, 23.22], [3.83, 9.52, 23.81], [-2.25, 5.46, 23.84], [2.47, 11.11, 44.64], [3.4, 8.65, 43.66], [2.18, 10.18, 43.25], [-5.88, 7.2, 43.5], [4.68, 7.55, 42.83], [3.92, 5.92, 42.29], [1.48, 11.64, 41.94], [4.94, 8.47, 41.34], [2.39, 9.12, 40.96], [1.43, 12.55, 40.37], [-0.31, 13.28, 40.36], [-2.09, 2.54, 40.24], [3.18, 6.65, 39.64], [0.74, 0.99, 39.16], [4.11, 9.08, 38.74], [-4.5, 5.93, 38.27], [-5.41, 7.53, 37.64], [5.15, 6.8, 37.6], [3.4, 7.53, 37.57], [2.47, 10.92, 36.95], [0.03, 1.58, 36.46], [3.39, 8.48, 36.05], [-5.2, 6.65, 35.57], [0.02, 12.55, 34.95], [4.43, 5.76, 34.92], [2.67, 10.04, 34.87], [1.76, 11.65, 34.25], [-0.69, 0.98, 33.77], [2.73, 9.08, 33.35], [0.27, 13.43, 32.88], [5.51, 7.53, 32.25], [3.76, 6.8, 32.21], [2.01, 7.53, 32.18], [-5.08, 8.42, 31.56], [4.79, 9.07, 31.13], [2.02, 8.48, 30.67], [-0.42, 14.14, 30.19], [-1.4, 2.6, 29.65], [3.01, 10.8, 29.64], [-4.84, 7.58, 29.48], [0.37, 1.65, 28.83], [3.99, 8.47, 28.55], [-4.8, 6.6, 27.96], [-1.1, 13.42, 27.56], [4.27, 7.54, 27.07], [2.56, 7.18, 26.4], [0.74, 12.61, 26.7], [-0.55, 1.08, 26.24], [0.57, 13.61, 25.29], [-3.69, 8.61, 44.64], [-2.75, 6.14, 43.66], [-3.98, 7.68, 43.25], [0.27, 4.7, 43.5], [-1.47, 5.05, 42.83], [-2.23, 3.41, 42.29], [-4.67, 9.14, 41.94], [-1.21, 5.97, 41.34], [-3.76, 6.62, 40.96], [1.43, 2.54, 40.37], [-0.31, 3.27, 40.36], [-2.09, 7.54, 40.24], [-2.98, 4.15, 39.64], [0.74, 5.99, 39.16], [-2.04, 6.58, 38.74], [1.66, 3.42, 38.27], [0.75, 5.03, 37.64], [-1.01, 4.3, 37.6], [-2.75, 5.02, 37.57], [-3.69, 8.42, 36.95], [0.03, 6.59, 36.46], [-2.76, 5.98, 36.05], [0.95, 4.14, 35.57], [0.02, 2.54, 34.95], [-1.73, 3.26, 34.92], [-3.48, 7.54, 34.87], [-4.39, 9.14, 34.25], [-0.69, 5.99, 33.77], [-3.43, 6.58, 33.35], [0.27, 3.42, 32.88], [-0.64, 5.03, 32.25], [-2.39, 4.3, 32.21], [2.01, 12.53, 32.18], [1.08, 5.92, 31.56], [-1.37, 6.54, 30.99], [-4.12, 6.01, 30.68], [-0.41, 4.16, 30.23], [-1.33, 7.48, 29.46], [-3.09, 8.26, 29.44], [1.31, 5.11, 29.51], [0.46, 6.7, 28.84], [-1.97, 6.01, 28.15], [1.24, 4.14, 27.98], [-1.27, 3.39, 27.73], [-1.72, 4.93, 26.69], [-3.59, 4.52, 26.49], [0.5, 2.64, 26.81], [-0.4, 6.29, 26.09], [-0.18, 3.81, 25.62], [2.47, 6.11, 44.64], [-2.75, 11.15, 43.66], [2.18, 5.18, 43.25], [0.27, 9.71, 43.5], [-1.47, 10.05, 42.83], [-2.23, 8.42, 42.29], [1.48, 6.63, 41.94], [-1.21, 10.97, 41.34], [2.39, 4.12, 40.96], [1.43, 7.54, 40.37], [-0.31, 8.27, 40.36], [4.06, 5.04, 40.24], [-2.98, 9.15, 39.64], [0.74, 11.0, 39.16], [-2.04, 11.59, 38.74], [1.66, 8.43, 38.27], [0.75, 10.04, 37.64], [-1.01, 9.3, 37.6], [-2.75, 10.03, 37.57], [2.47, 5.92, 36.95], [0.03, 11.59, 36.46], [-2.76, 10.99, 36.05], [0.95, 9.15, 35.57], [0.02, 7.54, 34.95], [-1.73, 8.26, 34.92], [2.67, 5.03, 34.87], [1.76, 6.64, 34.25], [-0.69, 10.99, 33.77], [2.73, 4.08, 33.35], [0.27, 8.43, 32.88], [-0.64, 10.04, 32.25], [-2.39, 9.3, 32.21], [2.01, 2.52, 32.18], [1.08, 10.92, 31.56], [-1.38, 11.56, 31.07], [2.03, 3.5, 30.68], [-0.43, 9.12, 30.14], [-1.31, 12.54, 29.56], [3.08, 5.78, 29.47], [1.26, 10.04, 29.49], [0.38, 11.64, 28.87], [-2.16, 11.02, 28.34], [1.36, 9.18, 27.91], [-1.15, 8.53, 27.43], [-1.94, 10.11, 26.82], [-3.83, 9.8, 26.4], [0.69, 7.75, 26.59], [-0.52, 11.18, 26.19], [0.57, 8.75, 25.18]], "largest_force_eV_per_A": 0.064}, "run_times": ["structure search with the learned potential PET-MAD and D3 (243 atoms): 567 s on 16 vCPUs (AMD EPYC).", "r²SCAN+rVV10 potentials and edges of a bulk crystal in our DFT code, 2 runs (14 to 16 atoms): 8 to 19 s each on 16 vCPUs (Intel Xeon).", "HSE06 band edges of a bulk crystal in our DFT code, 2 runs (14 to 16 atoms): 19 to 22 s each on 16 vCPUs (Intel Xeon).", "r²SCAN+rVV10 relaxation of a slab in our DFT code, 3 runs (96 to 243 atoms): 70 to 1,371 s each on 16 vCPUs (AMD EPYC, Intel Xeon).", "r²SCAN+rVV10 single point of a slab in our DFT code, 3 runs (96 to 243 atoms): 21 to 225 s each on 16 vCPUs (AMD EPYC, Intel Xeon)."]}